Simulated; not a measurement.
{"series": "Pairs of Be on a site of B with a defect on a site of As in zinc-blende BAs, at the charge 0", "what_changes": "the partner", "about": "These values are gathered from the members' own records, and the series may have further members that aren't given here. A pair of members is compared in the methods that have both. The methods disagree on it if two put it in opposite orders, each by more than any stated margin, and it's otherwise too close to tell if one is within that margin. Signs are counted likewise. A percentage is null where the mean size is within the margin. Agreement between methods doesn't show that they're right.", "quantities": [{"quantity": "the relaxation volume, in Å³", "methods_and_checks": ["Plane-wave PAW DFT, from supercells' stresses, with each method on its own lattice. Against measurements, and as a share of their mean size, HSE06 missed the volumes of 12 dopants in Si, Ge, GaAs and diamond by 20% on average, the pressure shifts of 16 levels in Si, Ge, GaAs and InP by 19%, and the traceless dipoles of 6 defects in Si and diamond by 26%, with every clear sign right. Most of those levels' shifts are largely the band's own. No other host was checked, and so no oxide or nitride."], "members": [{"member": "C on a site of As", "HSE06": -9.7, "DD-r²SCAN": -9.6, "r²SCAN": -10.0}, {"member": "a vacancy of As", "HSE06": -2.4, "DD-r²SCAN": -2.0, "r²SCAN": -2.0}], "agreement": {"margin": 0.7, "all methods": {"on_each_member's_sign": {"agree": 2, "disagree": 0}, "on_each_pair's_order": {"agree": 1, "disagree": 0}}, "DD-r²SCAN against HSE06": {"on_each_member's_sign": {"agree": 2, "disagree": 0}, "on_each_pair's_order": {"agree": 1, "disagree": 0}, "mean_difference": 0.25, "mean_absolute_difference_as_percent_of_the_mean_size": 4.1, "mean_absolute_difference_in_changes_between_members_as_percent_of_their_mean_size": 4.1}, "r²SCAN against HSE06": {"on_each_member's_sign": {"agree": 2, "disagree": 0}, "on_each_pair's_order": {"agree": 1, "disagree": 0}, "mean_difference": 0.05, "mean_absolute_difference_as_percent_of_the_mean_size": 5.8, "mean_absolute_difference_in_changes_between_members_as_percent_of_their_mean_size": 9.6}}}]}